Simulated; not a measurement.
{"material": "amorphous Si₉₅Sc₅ oxynitride with 33% N", "family": "silicate, aluminate and oxynitride glasses", "design": {"Al": 0, "Mg": 0, "Sr": 0, "La": 0, "Y": 0, "Sc": 5, "Ta": 0, "Ti": 0, "nitrogen": 33}, "nominal_atomic_percent": {"Si": 35.25, "Sc": 1.85, "O": 42.14, "N": 20.76}, "method": "One small cell of this glass, which a learned potential quenched from the melt. r²SCAN in the DFT code relaxed the atoms without spin, in a cell whose volume the potential had set, and HSE06 was run on the result. A gap lies between a cell's highest filled and lowest empty levels at Γ, so tail and defect states count. The formation energy is from the elements' crystals and O₂ and N₂ molecules, with no correction. The quench is many orders of magnitude faster than any real melt's, and the glass has no hydrogen or pores, so a deposited film may be denser or lighter. This composition may crystallise, unmix or lose nitrogen when it is really melted.", "check_against_measurements": "None of these values has been checked against measurements.", "atoms_in_the_cell": {"N": 17, "O": 34, "Sc": 1, "Si": 29}, "shows_crystalline_order": false, "formation_energy_ev_per_atom": -2.193, "r2scan_gap_ev": 3.176, "hse06_gap_ev": 4.294, "relaxation": {"converged": true, "steps": 7, "energy_change_ev": -0.132, "largest_force_left_ev_per_angstrom": 0.047}, "structure_from_the_learned_potential": {"cubic_cell_side_angstrom": 10.146, "positions_angstrom": {"N": [[8.055, 5.284, 10.04], [0.494, 4.601, 1.154], [5.41, 6.334, 9.243], [2.066, 8.803, 3.347], [3.873, 9.668, 5.701], [8.398, 6.48, 4.723], [9.44, 9.149, 4.514], [6.636, 0.038, 1.376], [5.941, 2.864, 5.656], [3.141, 7.558, 0.72], [9.137, 10.058, 0.198], [3.825, 0.062, 1.669], [7.647, 8.099, 9.728], [9.066, 4.709, 6.369], [4.206, 1.434, 3.778], [2.7, 2.996, 1.969], [6.159, 8.529, 7.491]], "O": [[8.996, 3.083, 8.64], [7.905, 3.849, 4.044], [2.212, 7.435, 5.573], [4.224, 5.09, 1.235], [3.208, 2.48, 5.665], [4.209, 7.018, 6.872], [7.627, 2.697, 0.742], [6.865, 1.723, 3.247], [4.523, 8.009, 3.724], [0.97, 1.838, 0.316], [4.087, 3.222, 7.757], [8.698, 7.33, 7.425], [8.47, 9.803, 7.165], [5.178, 2.332, 1.393], [0.227, 4.523, 3.909], [6.61, 5.932, 6.859], [10.143, 6.853, 2.804], [0.336, 7.057, 0.106], [1.528, 9.311, 0.535], [6.493, 3.238, 8.512], [2.032, 7.695, 8.295], [0.196, 5.203, 8.6], [6.669, 9.754, 5.198], [1.493, 0.649, 4.931], [2.38, 3.817, 9.521], [1.17, 3.13, 7.312], [5.982, 6.956, 1.354], [4.39, 4.193, 3.789], [5.507, 0.958, 7.364], [2.479, 5.256, 7.208], [8.426, 1.527, 5.319], [2.338, 5.566, 2.921], [8.064, 8.271, 2.363], [0.42, 0.553, 2.495]], "Sc": [[5.551, 9.656, 3.081]], "Si": [[4.506, 2.89, 4.713], [2.789, 8.951, 1.758], [5.483, 9.736, 6.469], [4.551, 6.536, 0.607], [1.725, 7.781, 9.886], [7.935, 9.204, 0.914], [3.843, 1.676, 2.077], [9.934, 3.954, 7.636], [2.633, 6.829, 7.023], [3.45, 4.475, 2.488], [0.345, 0.442, 0.853], [2.572, 3.79, 7.91], [5.58, 6.922, 7.662], [9.82, 5.553, 10.083], [8.156, 6.197, 6.424], [8.332, 10.057, 5.549], [0.756, 5.42, 2.664], [9.003, 4.829, 4.665], [0.757, 9.837, 3.826], [3.084, 0.951, 5.064], [8.959, 7.675, 3.608], [3.209, 8.344, 4.61], [5.538, 2.605, 7.367], [6.91, 6.619, 0.0], [7.297, 2.488, 4.626], [7.817, 8.577, 8.071], [1.582, 3.29, 0.685], [6.673, 1.696, 1.578], [7.724, 3.585, 9.529]]}}, "structure_relaxed_by_dft": {"cubic_cell_side_angstrom": 10.146, "positions_angstrom": {"N": [[8.056, 5.291, 10.004], [0.501, 4.613, 1.148], [5.412, 6.366, 9.235], [2.057, 8.827, 3.38], [3.871, 9.656, 5.69], [8.436, 6.464, 4.713], [9.413, 9.164, 4.501], [6.637, 0.025, 1.436], [5.928, 2.855, 5.649], [3.137, 7.538, 0.752], [9.103, 10.141, 0.236], [3.808, 0.051, 1.642], [7.653, 8.114, 9.717], [9.07, 4.703, 6.386], [4.18, 1.424, 3.759], [2.7, 3.004, 1.958], [6.164, 8.51, 7.46]], "O": [[9.014, 3.082, 8.668], [7.948, 3.836, 4.05], [2.194, 7.42, 5.587], [4.256, 5.088, 1.226], [3.225, 2.451, 5.676], [4.218, 7.0, 6.828], [7.601, 2.695, 0.725], [6.822, 1.773, 3.244], [4.48, 7.996, 3.687], [0.982, 1.834, 0.299], [4.087, 3.226, 7.773], [8.697, 7.353, 7.399], [8.437, 9.837, 7.174], [5.158, 2.323, 1.386], [0.273, 4.527, 3.925], [6.622, 5.921, 6.86], [0.054, 6.861, 2.821], [0.311, 7.065, 0.09], [1.511, 9.286, 0.591], [6.502, 3.244, 8.481], [2.067, 7.666, 8.328], [0.224, 5.196, 8.601], [6.65, 9.784, 5.198], [1.472, 0.675, 4.951], [2.373, 3.814, 9.514], [1.163, 3.125, 7.318], [5.998, 6.941, 1.351], [4.391, 4.18, 3.783], [5.492, 0.952, 7.378], [2.481, 5.252, 7.227], [8.412, 1.532, 5.327], [2.369, 5.571, 2.913], [8.133, 8.231, 2.322], [0.448, 0.582, 2.51]], "Sc": [[5.501, 9.686, 3.089]], "Si": [[4.502, 2.867, 4.701], [2.781, 8.941, 1.778], [5.468, 9.731, 6.471], [4.564, 6.544, 0.608], [1.724, 7.779, 9.912], [7.935, 9.215, 0.918], [3.821, 1.661, 2.055], [9.939, 3.949, 7.651], [2.642, 6.825, 7.036], [3.469, 4.468, 2.472], [0.327, 0.47, 0.878], [2.566, 3.782, 7.909], [5.573, 6.907, 7.64], [9.825, 5.558, 10.069], [8.164, 6.199, 6.419], [8.308, 10.063, 5.553], [0.783, 5.418, 2.671], [9.043, 4.817, 4.682], [0.744, 9.862, 3.843], [3.073, 0.932, 5.062], [8.98, 7.668, 3.594], [3.195, 8.321, 4.613], [5.527, 2.595, 7.359], [6.92, 6.627, 10.134], [7.291, 2.494, 4.62], [7.812, 8.587, 8.058], [1.583, 3.287, 0.68], [6.651, 1.693, 1.573], [7.717, 3.573, 9.517]]}}, "run_times": ["a learned potential's quench at 7 K/ps in LAMMPS, 4 melts to a run, 4 runs (396 to 399 atoms): 4,811 to 4,943 s each on 4 vCPUs (AMD EPYC).", "a learned potential's quench of 6 small cells in LAMMPS (81 atoms): 201 s on 4 vCPUs (Intel Xeon).", "r²SCAN relaxation, 6 runs (78 to 81 atoms): 22 to 87 s each on 16 vCPUs (AMD EPYC, Intel Xeon).", "r²SCAN single point, 6 runs (78 to 81 atoms): 6 to 14 s each on 16 vCPUs (AMD EPYC, Intel Xeon).", "HSE06 single point, 6 runs (78 to 81 atoms): 13 to 37 s each on 16 vCPUs (AMD EPYC, Intel Xeon)."]}